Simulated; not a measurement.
{"property": "ideal compressive strength", "host": "GaSb", "host_structure": "zinc-blende", "load": "compression along [1 1 0]", "series": ["Ideal strengths of zinc-blende GaSb", "The ideal strength of zinc-blende crystals in compression along [1 1 0]"], "definition": "The crystal is shortened along [1 1 0], which is z, with its atoms and the other five stresses relaxed. The stress and strain along z count as positive in compression. The x axis is along [0 0 1]. The ideal strength is the first peak of the true stress against the engineering strain, along a path that keeps the cell's periodicity and the symmetry that the load leaves. It is an upper bound for a crystal with no defects, and real ones usually fail far below it.", "method": "r²SCAN, PBEsol and RPBE each relaxed the crystal and followed its own path, in VASP 6.6.1 (a patched build), in a cell of 2 atoms with 4,096 k-points and Gaussian smearing of 0.1 eV. All values are from plane waves to 600 eV and the PAW datasets Ga_h and Sb_d_GW. Stresses were corrected for the basis's Pulay stress. An optimiser of ours relaxed whatever the load's symmetry leaves free, until what was left should change the stress by about 1% or 0.02 GPa, though a point, even the peak, can be some 6% high where the crystal is about to give way. The highest point was then nudged, within that symmetry, and relaxed again more tightly. A fall of under 2% or 0.03 GPa isn't counted as a peak. The peak is the highest calculated point, so its strain can be off by half a step, and its stress can be about 2% low. HSE06 is a single point at r²SCAN's peak, on 125 k-points. Its stress is the slope of its energy along that path, with r²SCAN's change to the finer mesh added, so it only estimates its own peak. The runs had no spin, and at the highest stress a start from parallel moments found no lower state. r²SCAN's path was tested near its highest stress, and further back if it was unstable there. The test took the phonons by finite displacements (Phonopy), at the 4 wavevectors of a supercell of 8 atoms with 192 k-points, and long waves in every direction from the elastic constants under that stress. It misses instabilities at other wavevectors, and any that has healed by that strain. Wavevectors are in the conventional cell's reciprocal vectors. Gaps are those on the k-mesh. There is no spin–orbit coupling, zero-point motion or temperature.", "known_errors": "Values of this sort haven't been checked against measurements. In a sample of cases, a finer k-mesh with less smearing moved most peaks by under 1%, but several metals' by up to 7%. Where a curve pauses, the mesh can also decide whether that pause counts as the first peak, and so change the value severalfold. Single points in a second code, our DFT code, on the same structures gave most peak stresses within 2%, and all over 1 GPa within 6%. Where PBEsol's peak was estimated in the same way as HSE06's, as a test, it missed that functional's own by 1% at the median, but by over 10% in a few cases.", "doubts": ["Some of these results are doubtful; see the notes after them."], "peak_stress_GPa": {"r2SCAN": 16.0, "PBEsol": 12.3, "RPBE": 11.8, "HSE06": 16.4}, "agreement": "The methods span 4.6 GPa, or 33% of their mean size.", "strain_at_the_peak_percent": {"r2SCAN": 14.6, "PBEsol": 14.0, "RPBE": 15.0}, "how_the_path_ends": {"r2SCAN, PBEsol and RPBE": "The stress passes through a smooth peak."}, "earlier_instability": "In r²SCAN no tested phonon or long wave is clearly unstable at a strain of 14.0%, where the stress is 99% of its highest.", "peak_stress_over_modulus_under_this_load_r2SCAN": 0.18, "unstrained_crystal": {"space_group": "F-43m (216)", "conventional_cell_to_which_the_indices_refer": {"r2SCAN": {"a_ang": 6.135}, "PBEsol": {"a_ang": 6.113}, "RPBE": {"a_ang": 6.283}}, "modulus_under_this_load_from_the_elastic_constants_r2SCAN_GPa": 89, "the_same_from_a_parabola_through_the_path's_first_three_points_r2SCAN_GPa": 89, "structure_r2SCAN": {"cell_ang": [[3.068, -2.169, 2.169], [3.068, 2.169, 2.169], [0.0, 0.0, 4.338]], "atoms_ang": ["Ga 0.000 0.000 0.000", "Sb 1.534 0.000 2.169"]}}, "path_r2SCAN": {"columns": ["strain_percent", "stress_GPa", "energy_meV_per_atom", "volume_change_percent", "strain_along_x_percent", "strain_along_y_percent", "the_Ga–Sb_bond_that_stretches_most_ang", "gap_eV"], "rows": ["0.0 | -0.01 | 0.0 | 0.0 | 0.0 | 0.0 | 2.657 | 0.38", "0.8 | 0.72 | 0.5 | -0.5 | 0.3 | 0.0 | 2.656 | 0.36", "2.0 | 1.89 | 3.3 | -1.1 | 0.8 | 0.0 | 2.655 | 0.33", "4.0 | 3.99 | 14.0 | -2.3 | 1.6 | 0.1 | 2.652 | 0.23", "6.0 | 6.26 | 32.7 | -3.5 | 2.4 | 0.2 | 2.649 | 0.0", "8.0 | 8.68 | 60.4 | -4.7 | 3.2 | 0.4 | 2.646 | 0.0", "10.0 | 11.3 | 97.9 | -5.9 | 4.0 | 0.5 | 2.642 | 0.0", "12.0 | 13.7 | 145.4 | -6.9 | 4.8 | 0.9 | 2.64 | 0.0", "14.0 | 15.8 | 201.8 | -7.8 | 5.7 | 1.5 | 2.639 | 0.0", "14.6 | 16.0 | 221.4 | -8.0 | 5.5 | 2.2 | 2.638 | 0.0", "16.0 | 15.3 | 263.4 | -7.9 | 5.3 | 4.1 | 2.644 | 0.0"]}, "tests_of_stability_r2SCAN": {"columns": ["strain_percent", "lowest_phonon", "stiffness_of_the_softest_long_wave_GPa"], "rows": ["14.0 | 1.21 THz at q = (1, 0, 0) | 0.2"]}, "path_PBEsol_strain_percent_and_stress_GPa": "0.0 -0.01; 0.8 0.67; 2.0 1.73; 4.0 3.6; 6.0 5.58; 8.0 7.7; 10.0 9.94; 12.0 11.5; 13.0 12.1; 14.0 12.3; 14.5 12.3; 15.0 11.8; 16.0 11.1", "path_RPBE_strain_percent_and_stress_GPa": "0.0 0.03; 0.8 0.58; 2.0 1.52; 4.0 3.17; 6.0 4.96; 8.0 6.81; 10.0 8.68; 12.0 10.4; 14.0 11.7; 15.0 11.8; 15.5 11.6; 16.0 11.1", "at_the_highest_stress_r2SCAN": {"space_group": "Imm2 (44)", "stresses_xx_yy_zz_yz_xz_xy_GPa_tension_positive": [0.0, -0.02, -16.0, 0.0, 0.0, 0.0], "bonds_in_the_cell_with_their_lengths_unstrained_and_here_ang": ["2 Ga–Sb: 2.66 to 2.64", "2 Ga–Sb: 2.66 to 2.59"], "structure": {"cell_ang": [[3.237, -2.216, 1.852], [3.237, 2.216, 1.852], [0.0, 0.0, 3.703]], "atoms_ang": ["Ga -0.094 0.000 0.000", "Sb 1.712 0.000 1.852"]}}, "gaps_there_on_HSE06's_mesh_eV": {"HSE06": 0.0, "r2SCAN": 0.0}, "notes_on_the_results": {"doubts": ["HSE06's estimate is rough, since on its coarser k-mesh the same estimate of r²SCAN's own stress is 31% off."]}, "run_times": ["r²SCAN relaxation of the crystal, in VASP (2 atoms): 235 s on 16 vCPUs (AMD EPYC).", "r²SCAN relaxations along the path, in VASP, 2 runs (2 atoms): 344 to 1,371 s each on 16 vCPUs (AMD EPYC).", "r²SCAN single point at the peak, and a trial of moments, in VASP (2 atoms): 332 s on 16 vCPUs (AMD EPYC).", "HSE06 single point at the peak, in VASP (2 atoms): 1,028 s on 32 vCPUs (Intel Xeon).", "r²SCAN single point at the peak, in VASP (2 atoms): 28 s on 16 vCPUs (AMD EPYC).", "r²SCAN phonons and stiffness of the unstrained crystal, in VASP (32 atoms): 6,868 s on 32 vCPUs (Intel Xeon).", "r²SCAN phonons and stiffness of the strained crystal, in VASP (8 atoms): 1,675 s on 32 vCPUs (AMD EPYC).", "PBEsol relaxation of the crystal, in VASP (2 atoms): 38 s on 16 vCPUs (AMD EPYC).", "PBEsol relaxations along the path, in VASP (2 atoms): 964 s on 16 vCPUs (AMD EPYC).", "RPBE relaxation of the crystal, in VASP (2 atoms): 53 s on 16 vCPUs (AMD EPYC).", "RPBE relaxations along the path, in VASP (2 atoms): 481 s on 16 vCPUs (AMD EPYC)."]}